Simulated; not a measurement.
{"reaction": "Rh(acac)(cod) + HCl → Rh(cod)Cl + Hacac", "what": "Protolysis in the gas: the Cl of HCl takes the place of acac on Rh, and that leaves with its H.", "abbreviations": {"Hacac": "acetylacetone (enol), C5H8O2", "acac": "acetylacetonate, C5H7O2", "cod": "1,5-cyclooctadiene, C8H12"}, "about": "One reaction of two uncharged molecules in the gas. The first is a precursor for atomic layer or chemical vapour deposition, a fragment of one or the product of its earlier exchanges, and the other a co-reactant, etchant, by-product or radical that it may meet. Such reactions run where doses overlap, and are only analogues of those on a surface. The reaction was listed by rule, so the same pair may react faster in another way, and its molecules may never have been made. Each is taken as a monomer, though some, such as BH3 and many of Al's, dimerise. Formulas show which atoms are joined, and no multiple bonds.", "method": {"program": "PySCF 2.15.1, in Gaussian basis sets with density fitting. Elements beyond Kr have scalar-relativistic core potentials, and lighter ones no relativity.", "search": "The learned potential OrbMol-v2 searched each molecule's shapes, conformers and spins. It sought the path from random guesses with the bonds half made, and by drawing the free molecules together, and followed each saddle down on both sides. Isomers of one complex are taken to interconvert freely.", "structures": "The lowest few forms of each molecule and the lowest path's saddles were relaxed in ωB97X-D3(BJ), in def2-TZVP with def2-SVP on C and H. So were that path's intermediates, and the reactants' complex and the deepest one where the potential binds them by over 34 kJ/mol, in one whole spin. That functional also gave the harmonic vibrations (by finite differences), the dipoles, the Mayer bond orders and the Hirshfeld charges, whose free atoms are spherical, spin-restricted Hartree–Fock ones.", "energies": "Single points on those structures in def2-TZVPD, with no counterpoise correction. ωB97M-V is the main method, and each molecule has the spin that is lowest in it. Open shells are unrestricted, and so is a singlet saddle, pair's complex or molecule with a partly filled d shell, where ωB97X-D3(BJ) finds that lower. Those states were tested for stability only in that functional, from which the others start. The d⁰ molecules of Cr, Ru and Os were tested too, unless a doubt says otherwise, but are taken as open shells only where all four functionals prefer that by 8 kJ/mol or more, since exact exchange favours it. Other singlet molecules are restricted and untested. r²SCAN has no exact exchange, and usually puts barriers too low. Spin–orbit coupling is left out, but for the levels of free O, OH and halogen atoms, which are from separate first-order PBE0 runs in our DFT code.", "thermal_terms": "Ideal gases at 1 bar, of rigid rotors with unscaled harmonic vibrations, each in one conformer. The entropy of modes under about 100 cm⁻¹ is damped by Grimme's formula. All the methods share these terms.", "rates": "Transition-state theory from the free reactants over each saddle, with Eckart's tunnelling. That is in series with their meeting, as hard spheres 5 Å across, and with the products' parting, by detailed balance with such a meeting (or for a single product, with its falling apart at kT/h). They're forward rates, in the limit of high pressure, with any complex in a steady state. An error of 10 kJ/mol changes one eightfold at 300 °C. The shared entropies' error can be tenfold too, and isn't in the spread."}, "known_errors": ["Against measurements on small molecules, ωB97M-V missed three of our five marks. Its reaction enthalpies are off by 7 kJ/mol on average (8%) in 27 cases with no transition metal, which passed, and by 20 (24%) in 14 with one, which missed. Its 16 rates of abstraction are off threefold on average, which passed. Its 12 other rates are off twentyfold, and their changes between like cases by 106%, which missed. The worst are its only two of transition metals: Ti(NMe2)4 with NH3 is ten million times too slow, for no known reason, and Fe(CO)4 with H2, which changes spin, 20,000 times too fast. Its 20 activation energies are off by 7 kJ/mol (42%), which missed. In that order CCSD(T), which lacks that Ti case, is off by 6%, 16%, elevenfold, eightfold and 21%. Four more cases have no calculated rate. Nearly all the rates are of silanes and germanes, and none is of Mo, W, Ru, Rh or Ir, nor of an exchange between centres, a silylation, an addition to an oxo or a transfer of O.", "In 47 random cases with a rate, most of them small, a separate search from other random starts gave one over ten times higher in 1 (2%), by 300,000 times, and over ten times lower in 2.", "DFT refines only the potential's lowest saddle for a stage, unless that fails. "], "molecules": {"Rh(acac)(cod)": {"spin": "singlet", "reacting_bonds": ["Rh–O 2.05 Å, order 0.35; summed over that group's 2 donor atoms, 0.70"], "charges_e": ["Rh +0.34"], "dipole_D": 0.47, "symmetry_number": 2}, "HCl": {"spin": "singlet", "reacting_bonds": ["H–Cl 1.28 Å, order 0.99"], "dipole_D": 1.26, "symmetry_number": 1}, "Rh(cod)Cl": {"spin": "singlet", "reacting_bonds": ["Rh–Cl 2.27 Å, order 0.83"], "charges_e": ["Rh +0.36"], "dipole_D": 5.62, "symmetry_number": 1}, "Hacac": {"spin": "singlet", "reacting_bonds": ["H–O 1.01 Å, order 0.86"], "dipole_D": 3.23, "symmetry_number": 1}}, "reaction_enthalpy_at_298_K_kJ_mol": {"ωB97M-V": 51.9, "PW6B95-D3(BJ)": 43.3, "PBE0-D3(BJ)": 38.5, "r²SCAN-D4": 51.3, "range": "13.4 kJ/mol, 29% of their mean size", "signs": "agree"}, "of_which_zero_point_kJ_mol": 10.0, "reaction_entropy_at_298_K_J_mol_K": 56.7, "ωB97M-V_reaction_free_energy_at_1_bar_kJ_mol": {"100 °C": 30.4, "200 °C": 24.3, "300 °C": 18.4, "400 °C": 12.5}, "paths": [{"whole_spin": "singlet", "tries": 176, "path": "The lowest found. A lower one may exist.", "stages": [{"saddle_between": "the reactants' complex and the products' complex, by descents on the potential, whose saddle is like this one", "imaginary_mode_cm-1": "400i", "enthalpy_over_the_free_reactants_at_298_K_kJ_mol": {"ωB97M-V": 18.5, "PW6B95-D3(BJ)": 21.6, "PBE0-D3(BJ)": 13.6, "r²SCAN-D4": 11.2, "range": "10.4 kJ/mol, 64% of their mean size", "signs": "agree"}, "of_which_zero_point_kJ_mol": -0.3, "entropy_at_298_K_J_mol_K": -145.2, "parting": ["Rh–O 2.08 Å, order 0.28; summed over that group's 2 donor atoms, 0.51", "H–Cl 1.56 Å, order 0.53"], "forming": ["Rh–Cl 2.81 Å, order 0.34", "H–O 1.18 Å, order 0.42"], "charge_on_the_first_reactants_atoms_e": 0.23, "structure_Å": "Rh 0.00 0.00 0.00; C 2.02 -1.51 -3.69; H 1.76 -2.32 -4.39; H 2.86 -1.84 -3.06; H 2.37 -0.63 -4.25; C 0.88 -1.12 -2.81; O 1.18 -0.15 -1.95; C -0.36 -1.70 -2.94; H -0.48 -2.39 -3.77; C -1.52 -1.52 -2.10; C -2.83 -2.04 -2.64; H -3.20 -1.32 -3.39; H -2.71 -3.01 -3.13; H -3.57 -2.12 -1.83; O -1.54 -1.01 -0.96; C -1.08 0.10 1.75; H -2.14 0.11 1.48; C -0.42 -1.16 1.65; H -1.03 -2.01 1.31; C 0.82 -1.56 2.43; H 0.57 -1.80 3.48; H 1.20 -2.49 1.98; C 1.91 -0.48 2.35; H 1.83 0.23 3.19; H 2.91 -0.94 2.43; C 1.82 0.29 1.04; H 2.60 0.06 0.29; C 1.15 1.51 0.89; H 1.46 2.16 0.07; C 0.32 2.19 1.96; H -0.27 2.97 1.46; H 0.98 2.71 2.69; C -0.63 1.22 2.68; H -1.51 1.77 3.04; H -0.16 0.79 3.58; Cl -0.57 1.93 -1.96; H 0.49 0.79 -2.11"}], "lowest_complexes_found": [{"what": "the products' complex", "enthalpy_over_the_free_reactants_at_298_K_kJ_mol": {"ωB97M-V": -45.5, "PW6B95-D3(BJ)": -44.8, "PBE0-D3(BJ)": -50.2, "r²SCAN-D4": -45.8, "range": "5.4 kJ/mol, 12% of their mean size", "signs": "agree"}, "entropy_at_298_K_J_mol_K": -132.7, "parting": ["Rh–O 2.14 Å, order 0.17", "H–Cl 4.18 Å, order 0.00"], "forming": ["Rh–Cl 2.34 Å, order 0.75", "H–O 1.00 Å, order 0.90"], "charge_on_the_first_reactants_atoms_e": 0.25}, {"what": "the reactants' complex", "enthalpy_over_the_free_reactants_at_298_K_kJ_mol": {"ωB97M-V": -30.0, "PW6B95-D3(BJ)": -29.4, "PBE0-D3(BJ)": -33.6, "r²SCAN-D4": -32.7, "range": "4.2 kJ/mol, 13% of their mean size", "signs": "agree"}, "entropy_at_298_K_J_mol_K": -131.2, "parting": ["Rh–O 2.05 Å, order 0.34; summed over that group's 2 donor atoms, 0.58", "H–Cl 1.32 Å, order 0.90"], "forming": ["Rh–Cl 4.41 Å, order 0.00", "H–O 1.70 Å, order 0.07"], "charge_on_the_first_reactants_atoms_e": 0.09}]}], "rates": {"°C": [100, 200, 300, 400], "log10_rate_constant_cm3_per_molecule_and_s": {"ωB97M-V": [-16.6, -15.9, -15.5, -15.1], "PW6B95-D3(BJ)": [-17.1, -16.3, -15.7, -15.3], "PBE0-D3(BJ)": [-15.9, -15.4, -15.0, -14.7], "r²SCAN-D4": [-15.6, -15.1, -14.8, -14.5], "range": [1.5, 1.2, 0.9, 0.8]}, "ωB97M-V_log10_chance_per_collision": [-7.2, -6.6, -6.1, -5.8], "ωB97M-V_limited_at_300_°C_by": "a saddle", "ωB97M-V_tunnelling_factor_at_the_highest_saddle": [1.0, 1.0, 1.0, 1.0]}, "run_times": ["search over shapes, conformers and spins, with the learned potential OrbMol-v2 (35 atoms): 163 s on 16 vCPUs (AMD EPYC).", "ωB97X-D3(BJ) relaxations and vibrations, and single points in four functionals, in PySCF (35 atoms): 6,096 s on 16 vCPUs (AMD EPYC).", "search over shapes, conformers and spins, with the learned potential OrbMol-v2, 3 runs (2 to 22 atoms): 10 to 67 s each on 4 vCPUs (AMD EPYC, Intel Xeon).", "ωB97X-D3(BJ) relaxations and vibrations, and single points in four functionals, in PySCF (2 atoms): 8 s on 4 vCPUs (AMD EPYC).", "ωB97X-D3(BJ) relaxations and vibrations, and single points in four functionals, in PySCF, 2 runs (15 to 22 atoms): 399 to 3,801 s each on 8 vCPUs (AMD EPYC).", "search for a reaction's path, with the learned potential OrbMol-v2, 2 runs (37 atoms): 2,327 to 2,775 s each on 16 vCPUs (AMD EPYC).", "ωB97X-D3(BJ) saddle search and vibrations, and single points in four functionals, in PySCF (37 atoms): 8,304 s on 16 vCPUs (AMD EPYC).", "ωB97X-D3(BJ) relaxation of a complex, its vibrations, and single points in four functionals, in PySCF, 2 runs (37 atoms): 10,323 to 11,566 s each on 16 vCPUs (AMD EPYC)."]}